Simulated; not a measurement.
{"material": "I4/mmm Ba₂PbO₄(001) on R-3m GeSb₂Te₄(0001)", "family": "junctions of semiconductors and insulators", "design": {"substrate": "GeSb2Te4", "film": "Ba2PbO4", "fit": 1}, "method": "One abrupt interface between two stoichiometric slabs in vacuum, at 0 K, with the film strained to the substrate. Indices are on the axes of each space group's standard setting. Each crystal was relaxed beforehand in r²SCAN+rVV10 in VASP. The learned potential PET-MAD ranked its faces and endings, and with D3 chose the arrangement, and but for magnetic metals and some other magnets set the film's thinning and inner displacements and each slab's far face, which DFT holds as they are. r²SCAN+rVV10 in our DFT code (PAW, 480 eV, dipole correction) relaxed up to 6 Å on each side of the interface, and the same atoms of each slab alone, for up to three pairs of endings. The values are those of the pair with the highest work of separation less the cost of its two cuts, which is the potential's less what the bare slabs gain in DFT. Band edges are those of the unstrained bulk crystals in HSE06, plus any spin–orbit shift, lined up by the atoms' potentials in each slab's middle, and followed to the interface along any field there. The spin–orbit shifts of GeSb₂Te₄ and Ba₂PbO₄ are HSE06's own, on that build. They're how far the whole zone's edges move, against the mean potential, when the coupling is turned on.", "check_against_measurements": {"summary": "The valence offsets were compared with published measurements on 103 pairs, whatever face was measured, and the conduction offsets on 40, many of them derived from measured gaps. They were 0.91 and 0.93 eV off (root mean square). Half of the valence offsets were within 0.38 eV, but 19 missed by over 1 eV, and the worst by 3.9 eV. Sorted afterwards, those with a face that is said to be made neutral by a partly filled plane, or with a warning of a field, did no better than predicting no change, and those with a gap of over 6 eV were about 1.2 eV off. The work and the dipole are unchecked. About a fifth of the library was added after this comparison: most of its magnets, ordered alloys and semimetals, every crystal of over 24 atoms, and those with Pr, Nd or a noble gas.", "properties": {"valence offset": {"bar": "missed, with a mean error in a change of 0.92 eV, against a bar of 0.35 and 1.76 for predicting no change", "least_change_taken_as_resolved": "0.95 eV"}, "conduction offset": {"bar": "missed, with a mean error in a change of 0.70 eV, against a bar of 0.35 and 1.42 for predicting no change", "least_change_taken_as_resolved": "0.95 eV"}}}, "known_limit": "Our DFT code often warns that a k-mesh, which is shifted off Γ, lacks the crystal's symmetry. For 107 bulk crystals with that warning, the HSE06 gaps were within 0.1 eV of VASP's. Its effect on the slabs is untested.", "warnings": ["GeSb₂Te₄ is a small ordered cell, which stands for a crystal whose mixed atoms are usually disordered. Its gap and band edges may differ from a random one's by a few tenths of an eV.", "Nothing tests how far the two crystals would react in time, or whether this interface could be grown. Other faces, endings or oxygen contents can give very different values."], "caution": "Some of these results are doubtful; see the notes after them.", "substrate": {"formula": "GeSb2Te4", "space_group": "R-3m", "lattice_lengths_A": [4.26, 4.26, 41.25], "face": "(0001)", "cells_in_the_ending": 1, "outer_planes_before_relaxing": "Te, Sb at 1.7 Å", "on_the_relaxed_bare_face": "each element's outermost atom lies at a depth of 0.0 Å for Te, 1.7 Å for Sb and 5.4 Å for Ge", "hse06_gap_eV": 0.12, "r2scan_rvv10_gap_without_spin_orbit_coupling_eV": 0.31, "spin_orbit_coupling_included": true, "bare_ionisation_energy_eV": 4.6, "bare_electron_affinity_eV": 4.48}, "film": {"formula": "Ba2PbO4", "space_group": "I4/mmm", "lattice_lengths_A": [4.31, 4.31, 13.245], "face": "(001)", "cells_in_the_ending": 1, "outer_planes_before_relaxing": "BaO, PbO₂ at 2.2 Å", "on_the_relaxed_bare_face": "each element's outermost atom lies at a depth of 0.0 Å for O, 0.2 Å for Ba and 2.1 Å for Pb", "note": "The lattice lengths are the unstrained crystal's, and the bare levels the strained film's.", "hse06_gap_eV": 2.42, "r2scan_rvv10_gap_without_spin_orbit_coupling_eV": 1.74, "spin_orbit_coupling_included": true, "bare_ionisation_energy_eV": 4.87, "bare_electron_affinity_eV": 2.44}, "fit": "5 cells of Ba₂PbO₄(001) on 6 of GeSb₂Te₄(0001), with [010] along [1-210], in 94.3 Å² and 189 atoms; the film is strained by +2.7% and −1.2% in the plane and −0.3% along its normal", "values": {"valence_offset_eV": -1.71, "conduction_offset_eV": 0.59, "work_of_separation_J_per_m2": 0.37, "shortest_distance_across_A": 2.14, "interface_dipole_eV": -1.44, "alignment": "straddling (type I), with the lower conduction edge in GeSb₂Te₄ and the higher valence edge in GeSb₂Te₄"}, "standard_errors": {}, "definitions": {"valence_offset_eV": "The film's valence edge less the substrate's.", "conduction_offset_eV": "The film's conduction edge less the substrate's.", "work_of_separation_J_per_m2": "The energy to part the interface into two relaxed slabs, with the film still strained.", "shortest_distance_across_A": "The shortest distance between an atom of the substrate and one of the film.", "interface_dipole_eV": "How far joining raises the film's levels against the substrate's, from where a common vacuum level puts them."}, "search": ["the learned potential PET-MAD, with D3's dispersion, relaxed 32 placings, and has a work of separation of 0.38 J/m² for this one", "GeSb₂Te₄ ends, before relaxing and in one cell of its face, in Te, Sb at 1.7 Å", "Ba₂PbO₄ ends, before relaxing and in one cell of its face, in BaO, PbO₂ at 2.2 Å"], "other_endings": [], "bonding": "shortest distance across 2.14 Å (O–Te, the film's atom first); contacts within 1.17 times their covalent radii and 0.7 Å of both atoms' shortest: O–Te 1.1 per nm² at 2.14 Å, Ba–Te 7.4 per nm² at 3.49–3.96 Å", "structure": {"cell_A": [[4.26, 0.0, 0.0], [0.0, 22.135, 0.0], [0.0, 0.0, 60.48]], "symbols": "Te Sb Te Ge Te Sb Te Te Sb Te Ge Te Sb Te Te Sb Te Ge Te Sb Te Te Sb Te Ge Te Sb Te Te Sb Te Ge Te Sb Te Te Sb Te Ge Te Sb Te Te Sb Te Ge Te Sb Te Te Sb Te Ge Te Sb Te Te Sb Te Ge Te Sb Te Te Sb Te Ge Te Sb Te Te Sb Te Ge Te Sb Te Te Sb Te Ge Te Sb Te O Ba Pb O O Ba O O Ba Pb O O Ba O O Ba Pb O O Ba O O Ba Pb O O Ba O O Ba Pb O O Ba O O Ba Pb O O Ba O O Ba Pb O O Ba O O Ba Pb O O Ba O O Ba Pb O O Ba O O Ba Pb O O Ba O O Ba Pb O O Ba O O Ba Pb O O Ba O O Ba Pb O O Ba O O Ba Pb O O Ba O O Ba Pb O O Ba O", "substrate_atoms": 84, "positions_from_the_learned_potential_A": [[0.0, 2.46, 7.77], [2.14, 1.23, 9.47], [0.0, 0.0, 11.48], [-0.0, 2.46, 13.14], [2.13, 1.23, 14.83], [2.13, 3.69, 16.84], [-0.0, 2.46, 18.54], [2.13, 1.23, 21.49], [0.0, 0.0, 23.19], [0.0, 2.46, 25.2], [2.13, 1.23, 26.89], [2.13, 3.68, 28.56], [0.0, 2.42, 30.52], [2.13, 1.21, 32.27], [2.13, 6.15, 7.77], [0.01, 4.92, 9.47], [2.13, 3.69, 11.48], [2.13, 6.15, 13.14], [4.26, 4.92, 14.83], [4.26, 7.38, 16.84], [2.13, 6.15, 18.54], [4.26, 4.92, 21.49], [2.13, 3.69, 23.19], [2.13, 6.15, 25.2], [4.26, 4.92, 26.89], [0.0, 7.39, 28.52], [2.12, 6.18, 30.49], [4.26, 4.93, 32.1], [0.0, 9.84, 7.77], [2.14, 8.61, 9.47], [0.0, 7.38, 11.48], [-0.0, 9.84, 13.14], [2.13, 8.61, 14.83], [2.13, 11.07, 16.84], [-0.0, 9.84, 18.54], [2.13, 8.61, 21.49], [0.0, 7.38, 23.19], [0.0, 9.84, 25.2], [2.13, 8.61, 26.89], [2.13, 11.09, 28.57], [0.0, 9.82, 30.51], [2.13, 8.59, 32.25], [2.13, 13.53, 7.77], [0.01, 12.3, 9.47], [2.13, 11.07, 11.48], [2.13, 13.53, 13.14], [4.26, 12.3, 14.83], [4.26, 14.76, 16.84], [2.13, 13.53, 18.54], [4.26, 12.3, 21.49], [2.13, 11.07, 23.19], [2.13, 13.53, 25.2], [4.26, 12.3, 26.89], [4.26, 14.77, 28.53], [2.12, 13.6, 30.6], [4.25, 12.28, 32.2], [0.0, 17.22, 7.77], [2.14, 15.99, 9.47], [0.0, 14.76, 11.48], [-0.0, 17.22, 13.14], [2.13, 15.99, 14.83], [2.13, 18.45, 16.84], [-0.0, 17.22, 18.54], [2.13, 15.99, 21.49], [0.0, 14.76, 23.19], [0.0, 17.22, 25.2], [2.13, 15.99, 26.89], [2.12, 18.41, 28.57], [0.01, 17.15, 30.66], [2.13, 15.97, 32.55], [2.13, 20.91, 7.77], [0.01, 19.68, 9.47], [2.13, 18.45, 11.48], [2.13, 20.9, 13.14], [4.26, 19.68, 14.83], [4.26, 22.13, 16.84], [2.13, 20.9, 18.54], [4.26, 19.68, 21.49], [2.13, 18.45, 23.19], [2.13, 20.9, 25.2], [4.26, 19.68, 26.89], [4.26, 22.13, 28.52], [2.12, 20.92, 30.55], [4.26, 19.73, 32.23], [2.17, 2.62, 52.71], [0.05, 0.4, 52.48], [2.18, 20.33, 50.59], [0.05, 20.32, 50.59], [2.17, 0.4, 50.6], [0.04, 0.4, 48.68], [2.18, 20.33, 48.44], [0.05, 0.4, 46.15], [2.18, 20.33, 45.9], [0.05, 0.4, 44.0], [2.18, 0.4, 44.0], [0.05, 20.33, 44.0], [2.18, 2.62, 42.09], [0.05, 0.4, 41.84], [2.17, 2.58, 39.56], [0.04, 0.41, 39.31], [2.18, 2.61, 37.41], [0.05, 2.61, 37.43], [2.18, 0.4, 37.37], [0.06, 0.38, 35.46], [2.17, 20.32, 35.29], [2.17, 20.33, 52.71], [0.05, 18.11, 52.48], [2.18, 15.9, 50.59], [0.05, 15.89, 50.59], [2.17, 18.11, 50.6], [0.04, 18.11, 48.68], [2.18, 15.91, 48.44], [0.05, 18.11, 46.15], [2.18, 15.9, 45.9], [0.05, 18.11, 44.0], [2.18, 18.11, 44.0], [0.05, 15.9, 44.0], [2.18, 20.33, 42.09], [0.05, 18.11, 41.84], [2.17, 20.32, 39.55], [0.05, 18.1, 39.31], [2.18, 20.33, 37.41], [0.05, 20.3, 37.41], [2.18, 18.1, 37.38], [0.05, 18.15, 35.49], [2.17, 15.94, 35.21], [2.17, 15.9, 52.71], [0.05, 13.68, 52.48], [2.18, 11.47, 50.59], [0.05, 11.46, 50.59], [2.17, 13.69, 50.6], [0.04, 13.68, 48.68], [2.18, 11.48, 48.44], [0.05, 13.68, 46.15], [2.18, 11.47, 45.9], [0.05, 13.69, 44.0], [2.18, 13.68, 44.0], [0.05, 11.47, 44.0], [2.18, 15.9, 42.09], [0.05, 13.69, 41.84], [2.17, 15.9, 39.54], [0.05, 13.69, 39.31], [2.18, 15.9, 37.38], [0.05, 15.91, 37.34], [2.18, 13.71, 37.35], [0.06, 13.63, 35.5], [2.16, 11.5, 35.3], [2.17, 11.48, 52.71], [0.05, 9.26, 52.48], [2.18, 7.05, 50.59], [0.05, 7.04, 50.59], [2.17, 9.26, 50.6], [0.04, 9.25, 48.68], [2.18, 7.05, 48.44], [0.05, 9.26, 46.15], [2.18, 7.04, 45.9], [0.05, 9.26, 44.0], [2.18, 9.26, 44.0], [0.05, 7.04, 44.0], [2.18, 11.47, 42.09], [0.05, 9.26, 41.84], [2.17, 11.53, 39.55], [0.05, 9.26, 39.31], [2.17, 11.47, 37.41], [0.04, 11.5, 37.42], [2.18, 9.27, 37.41], [0.05, 9.23, 35.48], [2.16, 7.07, 35.32], [2.17, 7.05, 52.71], [0.05, 4.83, 52.48], [2.18, 2.62, 50.59], [0.05, 2.61, 50.59], [2.17, 4.83, 50.6], [0.04, 4.83, 48.68], [2.18, 2.63, 48.44], [0.05, 4.83, 46.15], [2.18, 2.62, 45.9], [0.05, 4.83, 44.0], [2.18, 4.83, 44.0], [0.05, 2.62, 44.0], [2.18, 7.04, 42.09], [0.05, 4.83, 41.84], [2.17, 7.07, 39.57], [0.04, 4.83, 39.33], [2.18, 7.06, 37.42], [0.04, 7.06, 37.43], [2.18, 4.84, 37.45], [0.06, 4.81, 35.58], [2.16, 2.66, 35.3]], "relaxed_positions_A": [[0.0, 2.46, 7.77], [2.14, 1.23, 9.47], [0.0, 0.0, 11.48], [0.0, 2.46, 13.14], [2.13, 1.23, 14.83], [2.13, 3.69, 16.84], [0.0, 2.46, 18.54], [2.13, 1.23, 21.49], [0.0, 0.0, 23.19], [0.0, 2.46, 25.2], [2.13, 1.23, 26.89], [2.13, 3.67, 28.6], [0.0, 2.41, 30.52], [2.13, 1.17, 32.26], [2.13, 6.15, 7.77], [0.01, 4.92, 9.47], [2.13, 3.69, 11.48], [2.13, 6.15, 13.14], [4.26, 4.92, 14.83], [4.26, 7.38, 16.84], [2.13, 6.15, 18.54], [4.26, 4.92, 21.49], [2.13, 3.69, 23.19], [2.13, 6.15, 25.2], [4.26, 4.92, 26.89], [-0.0, 7.37, 28.55], [2.13, 6.21, 30.5], [4.26, 4.91, 32.13], [0.0, 9.84, 7.77], [2.14, 8.61, 9.47], [0.0, 7.38, 11.48], [0.0, 9.84, 13.14], [2.13, 8.61, 14.83], [2.13, 11.07, 16.84], [0.0, 9.84, 18.54], [2.13, 8.61, 21.49], [0.0, 7.38, 23.19], [0.0, 9.84, 25.2], [2.13, 8.61, 26.89], [2.13, 11.06, 28.56], [0.01, 9.89, 30.49], [2.13, 8.62, 32.25], [2.13, 13.53, 7.77], [0.01, 12.3, 9.47], [2.13, 11.07, 11.48], [2.13, 13.53, 13.14], [4.26, 12.3, 14.83], [4.26, 14.76, 16.84], [2.13, 13.53, 18.54], [4.26, 12.3, 21.49], [2.13, 11.07, 23.19], [2.13, 13.53, 25.2], [4.26, 12.3, 26.89], [4.26, 14.74, 28.55], [2.12, 13.76, 30.63], [4.26, 12.31, 32.15], [0.0, 17.22, 7.77], [2.14, 15.99, 9.47], [0.0, 14.76, 11.48], [0.0, 17.22, 13.14], [2.13, 15.99, 14.83], [2.13, 18.45, 16.84], [0.0, 17.22, 18.54], [2.13, 15.99, 21.49], [0.0, 14.76, 23.19], [0.0, 17.22, 25.2], [2.13, 15.99, 26.89], [2.13, 18.4, 28.59], [0.01, 17.05, 30.84], [2.14, 15.94, 32.93], [2.13, 20.91, 7.77], [0.01, 19.68, 9.47], [2.13, 18.45, 11.48], [2.13, 20.9, 13.14], [4.26, 19.68, 14.83], [4.26, 22.13, 16.84], [2.13, 20.9, 18.54], [4.26, 19.68, 21.49], [2.13, 18.45, 23.19], [2.13, 20.9, 25.2], [4.26, 19.68, 26.89], [4.26, 22.12, 28.56], [2.13, 20.86, 30.49], [4.26, 19.67, 32.21], [2.17, 2.64, 52.74], [0.05, 0.42, 52.51], [2.18, 20.34, 50.62], [0.05, 20.33, 50.62], [2.17, 0.42, 50.64], [0.04, 0.42, 48.71], [2.18, 20.35, 48.47], [0.05, 0.42, 46.18], [2.18, 20.34, 45.93], [0.05, 0.42, 44.03], [2.18, 0.42, 44.03], [0.05, 20.34, 44.03], [2.18, 2.63, 42.12], [0.05, 0.42, 41.87], [2.18, 2.61, 39.61], [0.05, 0.43, 39.34], [2.18, 2.62, 37.46], [0.05, 2.62, 37.48], [2.18, 0.4, 37.45], [0.05, 0.45, 35.49], [2.18, 20.32, 35.35], [2.17, 20.35, 52.74], [0.05, 18.13, 52.51], [2.18, 15.92, 50.62], [0.05, 15.91, 50.62], [2.17, 18.13, 50.64], [0.04, 18.12, 48.71], [2.18, 15.92, 48.47], [0.05, 18.13, 46.18], [2.18, 15.91, 45.93], [0.05, 18.13, 44.03], [2.18, 18.13, 44.03], [0.05, 15.91, 44.03], [2.18, 20.34, 42.12], [0.05, 18.13, 41.87], [2.18, 20.26, 39.59], [0.05, 18.13, 39.33], [2.18, 20.35, 37.44], [0.05, 20.31, 37.46], [2.18, 18.09, 37.38], [0.05, 18.27, 35.5], [2.19, 16.08, 35.06], [2.17, 15.92, 52.74], [0.05, 13.7, 52.51], [2.18, 11.49, 50.62], [0.05, 11.48, 50.62], [2.17, 13.7, 50.64], [0.04, 13.7, 48.71], [2.18, 11.5, 48.47], [0.05, 13.7, 46.18], [2.18, 11.49, 45.93], [0.05, 13.7, 44.03], [2.18, 13.7, 44.03], [0.05, 11.49, 44.03], [2.18, 15.91, 42.12], [0.05, 13.7, 41.87], [2.18, 15.89, 39.56], [0.05, 13.7, 39.33], [2.18, 15.92, 37.39], [0.05, 15.91, 37.22], [2.18, 13.76, 37.29], [0.05, 13.51, 35.5], [2.18, 11.52, 35.35], [2.17, 11.49, 52.74], [0.05, 9.27, 52.51], [2.18, 7.06, 50.62], [0.05, 7.05, 50.62], [2.17, 9.27, 50.64], [0.04, 9.27, 48.71], [2.18, 7.07, 48.47], [0.05, 9.27, 46.18], [2.18, 7.06, 45.93], [0.05, 9.27, 44.03], [2.18, 9.27, 44.03], [0.05, 7.06, 44.03], [2.18, 11.49, 42.12], [0.05, 9.27, 41.87], [2.18, 11.61, 39.58], [0.05, 9.26, 39.33], [2.18, 11.47, 37.44], [0.05, 11.53, 37.47], [2.18, 9.29, 37.49], [0.04, 9.17, 35.48], [2.18, 7.14, 35.37], [2.17, 7.07, 52.74], [0.05, 4.84, 52.51], [2.18, 2.63, 50.62], [0.05, 2.63, 50.62], [2.17, 4.85, 50.64], [0.04, 4.84, 48.71], [2.18, 2.64, 48.47], [0.05, 4.85, 46.18], [2.18, 2.63, 45.93], [0.05, 4.85, 44.03], [2.18, 4.85, 44.03], [0.05, 2.63, 44.03], [2.18, 7.06, 42.12], [0.05, 4.85, 41.87], [2.18, 7.07, 39.61], [0.05, 4.84, 39.35], [2.18, 7.06, 37.46], [0.05, 7.06, 37.47], [2.18, 4.84, 37.46], [0.05, 4.81, 35.61], [2.18, 2.62, 35.36]], "largest_force_eV_per_A": 0.068}, "notes_on_the_results": {"warnings": ["Spin–orbit coupling may close or invert GeSb₂Te₄'s gap, so its edges may be out by a few tenths of an eV.", "The comparison with measurements had no search of the whole zone, and took every spin–orbit shift from r²SCAN, so it doesn't test how the edges of GeSb₂Te₄ and Ba₂PbO₄ are found here."]}, "run_times": ["structure search with the learned potential PET-MAD and D3 (189 atoms): 235 s on 16 vCPUs (AMD EPYC).", "r²SCAN+rVV10 potentials and edges of a bulk crystal in our DFT code, 2 runs (7 atoms): 9 to 18 s each on 16 vCPUs (Intel Xeon).", "HSE06 band edges of a bulk crystal in our DFT code, 2 runs (7 atoms): 12 to 31 s each on 16 vCPUs (AMD EPYC, Intel Xeon).", "r²SCAN+rVV10 relaxation of a slab in our DFT code, 4 runs (84 to 189 atoms): 148 to 3,649 s each on 16 vCPUs (AMD EPYC, Intel Xeon).", "r²SCAN+rVV10 single point of a slab in our DFT code (189 atoms): 393 s on 60 vCPUs (Intel Xeon).", "r²SCAN+rVV10 single point of a slab in our DFT code, 2 runs (84 to 105 atoms): 82 to 181 s each on 16 vCPUs (AMD EPYC).", "HSE06 band edges of GeSb₂Te₄, at listed points and over the zone, in our DFT code (7 atoms): 35 s on 16 vCPUs (Intel Xeon).", "HSE06 band edges of GeSb₂Te₄ over the zone, without and with spin–orbit coupling, each started from r²SCAN, in our DFT code (7 atoms): 131 s on 16 vCPUs (Intel Xeon).", "HSE06 band edges of Ba₂PbO₄, at listed points and over the zone, in our DFT code (7 atoms): 11 s on 16 vCPUs (Intel Xeon).", "HSE06 band edges of Ba₂PbO₄ over the zone, without and with spin–orbit coupling, each started from r²SCAN, in our DFT code (7 atoms): 84 s on 16 vCPUs (Intel Xeon)."]}